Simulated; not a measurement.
{"title": "Electromigration barriers: the Si antisite with a vacancy in Ni3Si", "crystal": {"formula": "Ni3Si", "structure": "L12", "space group": "Pm-3m (221)", "r²SCAN conventional cell's edges in Å, and its angles": [3.464, 3.464, 3.464, 90.0, 90.0, 90.0]}, "method": "Plane-wave PAW DFT in our DFT code, in a periodic cell of 128 sites, at the perfect crystal's lattice at 0 K, with no spin–orbit coupling or zero-point energy. The learned potential PET-MAD proposed the starting structures, and gives none of the values. Structures and vibrations are r²SCAN's, without spin, with 0.25 eV of Gaussian smearing and k-points about 0.26 Å⁻¹ apart. Energies are single points on an interpolated mesh that is three times as fine, extrapolated from 0.15 eV of smearing to none, each with a search for lower electronic and magnetic states at 0.32 Å⁻¹. PBEsol and RPBE take those structures, scaled to their own volumes of the crystal. The smooth cutoff's middle is 480 eV in r²SCAN and 360 eV in the others. Each energy is corrected to zero pressure, by r²SCAN's stress and bulk modulus. The vibrations of form 2, form 3, form 5, form 6, the saddle of hop 2, the saddle of hop 3, the saddle of hop 5, the saddle of hop 6 and the saddle of hop 7 were run separately, in 127 minutes on an H100, and aren't among its listed runs.", "lab_check": "This method missed its lab check. The main method differed from the measured values of 12 energies of vacancies' formation and migration by 12% on average; 5 elements' activation energies of self-diffusion by 3% on average; 5 elements' diffusion coefficients at high temperatures by a factor of 6.9 on average (all too low); 7 tracers' activation energies in compounds by 27% on average (5 too high); and 4 tracers' diffusion coefficients in compounds by a factor of 110 on average (all too low). Those are in Al, Co, Cu, Mo, MoSi2, Ni2Si, Ni3Al, NiAl, TiAl and W, and we found no firm value for Ru, Rh or Ir. Only the compounds' tracers were outside our limits. Compounds were taken as exactly stoichiometric, though a slight excess of one element can move their energies by more than these misses.", "our_tests": "In r²SCAN, in five or six crystals of high symmetry, cells of over twice the size moved 24 single defects' formation energies by 2% on average (0.13 eV at most), and 10 vacancies' barriers by 2% (0.08 eV). One of those cells' 9 searches for an interstitial missed its lowest form, by 0.2 eV. Denser k-points moved such energies by under 1% on average, and prefactors by up to threefold. A second search, on another potential, repeated 20 of 20 defects' barriers, and VASP's single points differed on 13 by under 1% on average (0.04 eV at most). A search can still miss a lower form or route. ", "about": "As this defect travels it carries 2 Ni atoms the other way and 1 Si atom with it. A migration barrier is the highest saddle of the lowest route found on which the defect advances without end, over the lowest form that has the same atoms, which needn't lie on that route. How much it carries depends on its number too, so the activation energy adds its formation energy, with atoms taken from or given to the bulk. That is an effective energy at 300 °C, with the chemical potentials that the bulk's single defects set at the exact composition. Rates are from classical harmonic transition-state theory, with the forms in equilibrium with each other, and are poor for barriers under about 0.15 eV. All methods use r²SCAN's vibrations of all the free atoms, in which any mode under 1.0 THz counts as that, but for a saddle's unstable one. Diffusion is that of a walk on the listed hops. A hop with no prefactor of its own takes that of r²SCAN's limiting one, and a form with no vibrations of its own takes the entropy of r²SCAN's lowest. The walk's count of parallel paths can be threefold off. The temperatures stand for a working chip, an accelerated test and the hottest step in making its wiring, at zero pressure. The current's force isn't calculated here. Lengths are in Å, volumes in Å³, charges in e and moments in μB. Bader charges are rough, and are left out where the program found their basins unstable.", "search": {"about": "The potential tried hops of near atoms of either element into an empty site, and of two in a chain where one alone fell back. The defect had to stay within about 5 Å across, with at most three further misplaced atoms or empty sites. It sought no saddle over 7 eV. r²SCAN screened the likely hops by single points, and refined the lowest routes by climbing-image elastic bands.", "on the potential": {"forms": 84, "elastic bands": 98}, "in r²SCAN": {"single points": 22, "relaxations": 8, "elastic bands": 7}}, "effective formation energy of its lowest form, eV": {"r²SCAN": 2.32, "PBEsol": 2.63, "RPBE": 2.24, "spread": "0.40 eV, or 17% of their mean size"}, "binding energy of form 1 against its parts far apart (Ni vacancy and Si on Ni's site), in eV, positive if bound": {"r²SCAN": 0.14, "PBEsol": 0.13, "RPBE": 0.13}, "supercell": [[6.9283, 6.9283, 6.9283], [6.9283, -6.9283, -6.9283], [-6.9283, 6.9283, -6.9283]], "perfect crystal, in r²SCAN": {"Si": {"mean Bader charge": 0.48, "mean Bader volume": 10.6}, "Ni": {"mean Bader charge": -0.16, "mean Bader volume": 10.3}}, "forms, with energies over each method's lowest": [{"form": 1, "energy, eV": {"r²SCAN": 0.0, "PBEsol": 0.0, "RPBE": 0.0}, "in r²SCAN": {"parts": [{"part": "Ni vacancy", "neighbours": {"Ni": "2 at 2.35, 2 at 2.38, 2 at 2.41, 1 at 2.43", "Si": "3 at 2.44, 2 at 2.53"}, "neighbours in the perfect cell": {"Si": "4 at 2.45", "Ni": "8 at 2.45"}, "neighbours' mean Bader charges": {"Ni": -0.18, "Si": 0.48}}, {"part": "Si on Ni's site", "neighbours": {"Ni": "2 at 2.32, 1 at 2.33, 4 at 2.38", "Si": "2 at 2.59, 2 at 2.61"}, "Bader charge": 0.44, "Bader volume": 11.0}], "the parts' distances from each other, from an antisite's lattice site": [2.45], "structure": {"elements, in order": "Si33Ni94", "positions": [[-3.4714, 3.3599, -7.0441], [-3.4671, 3.3561, -3.3596], [-3.4673, 7.0363, -3.3595], [0.0124, -0.0022, -10.3936], [-0.0027, -0.0007, -6.9227], [-0.0019, -0.0019, -3.4698], [0.013, 0.0005, 0.0025], [-0.0106, 3.4681, -6.9323], [-0.0195, 3.4778, -3.4771], [-0.003, 3.472, 0.0045], [-0.0196, 6.9146, -3.4771], [-0.0031, 6.9204, 0.0045], [0.0131, 10.392, 0.0025], [3.4641, -3.4693, -6.9106], [3.4697, -3.4658, -3.4687], [3.4641, 0.0052, -6.9106], [3.4697, 0.0019, -3.4687], [3.4569, 0.1041, -0.1159], [3.4647, 3.4789, -6.9135], [3.4642, 3.4798, -3.4801], [3.4646, 3.4777, -0.0068], [3.4659, 3.4784, 3.4699], [3.4642, 6.9126, -3.4801], [3.4646, 6.9147, -0.0068], [3.4659, 6.9141, 3.4699], [6.9218, -3.4527, -3.4574], [6.922, -0.0112, -3.4576], [6.9175, -0.004, -0.0039], [6.9408, 3.4664, -3.4654], [6.9256, 3.4649, 0.0055], [6.9263, 3.4661, 3.4585], [10.393, -0.0146, 0.0148], [-3.4703, 5.1964, -5.2164], [-1.8666, 3.5223, -5.28], [3.4677, -1.732, -8.6156], [-1.8322, 5.1963, -3.5037], [-1.732, 3.4667, -1.734], [3.4647, 1.7624, -8.6289], [-1.7332, 8.6518, -3.4692], [-1.7318, 6.9258, -1.7341], [-0.0016, 1.7345, -8.6612], [1.7291, 1.7414, -10.3878], [1.7302, 0.0028, -8.6517], [-0.0277, 1.7786, -5.1972], [1.7192, 1.7405, -6.9201], [1.7217, 0.0116, -5.194], [-0.0017, 1.7323, -1.7359], [1.7176, 1.7394, -3.4722], [1.7343, -0.0008, -1.7408], [6.943, -5.2089, -5.1952], [1.7301, 1.7369, -0.0031], [-5.1138, 6.9248, -5.1882], [-0.0589, 5.1963, -5.2392], [1.7162, 5.1961, -6.922], [1.7169, 3.4752, -5.1963], [-0.021, 5.1962, -1.7616], [1.7181, 5.1963, -3.4729], [1.7187, 3.4717, -1.7388], [6.9257, -1.7321, -5.1858], [1.7229, 5.1962, -0.0072], [1.7243, 3.4731, 1.7322], [-0.0017, 8.6603, -1.7358], [1.7176, 8.653, -3.4722], [1.7187, 6.9208, -1.7388], [6.9431, 1.7449, -5.1953], [1.7301, 8.6555, -0.0031], [1.7242, 6.9193, 1.7321], [6.9756, 5.1963, -5.1998], [-5.0756, 5.1963, -6.9108], [1.8145, 10.3961, 1.7402], [3.4615, -1.732, -5.1886], [5.2075, -1.732, -6.9181], [5.1967, -3.4671, -5.1877], [3.4926, -1.7319, -1.7309], [5.2024, -1.732, -3.443], [-1.7295, 3.476, -8.6228], [3.4643, 1.7421, -5.1938], [5.2069, 1.7312, -6.9223], [5.1968, 0.0031, -5.1876], [3.4636, 1.7639, -1.768], [5.2075, 1.7391, -3.4681], [5.199, -0.0118, -1.6947], [3.4636, 1.7709, 1.7325], [5.1953, 1.7338, -0.005], [-1.8667, 6.8702, -5.2801], [3.4667, 5.1963, -5.1967], [5.2109, 5.1962, -6.9229], [5.2143, 3.4701, -5.2001], [3.4641, 5.1963, -1.7395], [5.2124, 5.1962, -3.4723], [5.2062, 3.471, -1.7366], [3.4674, 5.1962, 1.7281], [5.2023, 5.1962, -0.0073], [5.2091, 3.4674, 1.734], [10.3941, -1.732, -1.7219], [5.2027, 5.1962, 3.4724], [-1.721, 10.3963, -1.7271], [3.4635, 8.6286, -1.768], [-1.7208, 1.7252, -10.3963], [5.2062, 6.9215, -1.7367], [3.4636, 8.6214, 1.7325], [-1.733, 1.7303, -6.9332], [5.2091, 6.925, 1.7341], [10.393, 1.7017, -1.7007], [-1.7332, 1.7407, -3.4692], [5.2073, 6.9244, 5.2011], [6.8964, -1.7322, -1.6701], [8.6598, -1.732, -3.4551], [1.7205, 3.4723, -8.6554], [6.9267, 1.7298, -1.733], [8.6574, 1.7226, -3.4595], [8.6487, -0.0082, -1.7269], [6.9005, 1.6854, 1.7311], [8.6474, 1.7239, 0.0082], [1.717, 6.9173, -5.1965], [6.9473, 5.1962, -1.7569], [1.8438, -1.732, -10.403], [8.6586, 3.4614, -1.7235], [6.9277, 5.1962, 1.7296], [1.723, -1.7321, -6.9191], [8.6499, 3.4525, 1.7344], [6.9475, 5.1962, 5.2264], [1.7211, -1.7321, -3.4684], [1.7344, 10.3932, -1.7407], [10.3926, 1.7221, 1.7345], [5.2068, -5.1953, -6.9224], [5.2144, 6.9224, -5.2001]]}}}, {"form": 2, "energy, eV": {"r²SCAN": 0.04, "PBEsol": 0.04, "RPBE": 0.02}, "in r²SCAN": {"parts": ["Ni vacancy", "Si on Ni's site"], "the parts' distances from each other, from an antisite's lattice site": [3.46], "its vibrations' entropy over form 1's, with thermal expansion, in k": 0.5, "its share of these defects at 300 °C": 0.18}}, {"form": 3, "energy, eV": {"r²SCAN": 0.09, "PBEsol": 0.08, "RPBE": 0.08}, "in r²SCAN": {"parts": ["Ni vacancy", "Si on Ni's site"], "the parts' distances from each other, from an antisite's lattice site": [4.9], "its vibrations' entropy over form 1's, with thermal expansion, in k": 0.4, "its share of these defects at 300 °C": 0.13}}, {"form": 4, "energy, eV": {"r²SCAN": 0.1, "PBEsol": 0.1, "RPBE": 0.11}, "in r²SCAN": {"parts": ["Ni vacancy", "Si on Ni's site"], "the parts' distances from each other, from an antisite's lattice site": [3.46]}}, {"form": 5, "energy, eV": {"r²SCAN": 0.11, "PBEsol": 0.08, "RPBE": 0.1}, "in r²SCAN": {"parts": ["Ni vacancy", "Si on Ni's site"], "the parts' distances from each other, from an antisite's lattice site": [4.9], "its vibrations' entropy over form 1's, with thermal expansion, in k": 0.5, "its share of these defects at 300 °C": 0.05}}, {"form": 6, "energy, eV": {"r²SCAN": 0.14, "PBEsol": 0.12, "RPBE": 0.13}, "in r²SCAN": {"parts": ["Ni vacancy", "Si on Ni's site"], "the parts' distances from each other, from an antisite's lattice site": [4.24], "its vibrations' entropy over form 1's, with thermal expansion, in k": 0.5, "its share of these defects at 300 °C": 0.1}}, {"form": 7, "energy, eV": {"r²SCAN": 0.31, "PBEsol": 0.38, "RPBE": 0.32}, "in r²SCAN": {"parts": ["Si vacancy", "Si on Ni's site", "Si on Ni's site"], "the parts' distances from each other, from an antisite's lattice site": [2.45, 2.45, 4.24]}}, {"form": 8, "energy, eV": {"r²SCAN": 0.34, "PBEsol": 0.42, "RPBE": 0.35}, "in r²SCAN": {"parts": ["Si vacancy", "Si on Ni's site", "Si on Ni's site"], "the parts' distances from each other, from an antisite's lattice site": [2.45, 2.45, 3.46]}}], "hops, with energies likewise": [{"hop": 1, "from form": 6, "to form": 7, "moves": ["Si goes 2.15 Å along about ⟨101⟩, from Si's site to Ni's site"], "saddle, eV": {"r²SCAN": 0.93, "PBEsol": 0.89, "RPBE": 0.81}}, {"hop": 2, "from form": 1, "to form": 1, "moves": ["Ni goes 2.25 Å along about ⟨01-1⟩, from Ni's site to Ni's site"], "saddle, eV": {"r²SCAN": 0.99, "PBEsol": 0.96, "RPBE": 0.77}, "r²SCAN Vineyard prefactor from form 1, THz": 9.9}, {"hop": 3, "from form": 1, "to form": 2, "moves": ["Ni goes 2.23 Å along about ⟨101⟩, from Ni's site to Ni's site"], "saddle, eV": {"r²SCAN": 1.03, "PBEsol": 0.99, "RPBE": 0.82}, "r²SCAN Vineyard prefactor from form 1, THz": 23.0}, {"hop": 4, "from form": 1, "to form": 1, "moves": ["Si goes 2.43 Å along about ⟨10-1⟩, from Ni's site to Ni's site"], "saddle, eV": {"r²SCAN": 1.13, "PBEsol": 1.03, "RPBE": 0.95}, "r²SCAN Vineyard prefactor from form 1, THz": 25.0}, {"hop": 5, "from form": 3, "to form": 1, "moves": ["Ni goes 2.43 Å along about ⟨101⟩, from Ni's site to Ni's site"], "saddle, eV": {"r²SCAN": 1.15, "PBEsol": 1.13, "RPBE": 0.94}, "r²SCAN Vineyard prefactor from form 1, THz": 11.0}, {"hop": 6, "from form": 2, "to form": 8, "moves": ["Si goes 2.38 Å along about ⟨011⟩, from Si's site to Ni's site"], "saddle, eV": {"r²SCAN": 1.15, "PBEsol": 1.12, "RPBE": 0.98}, "r²SCAN Vineyard prefactor from form 1, THz": 4.5}, {"hop": 7, "from form": 3, "to form": 6, "moves": ["Ni goes 2.3 Å along about ⟨110⟩, from Ni's site to Ni's site"], "saddle, eV": {"r²SCAN": 1.21, "PBEsol": 1.18, "RPBE": 0.99}, "r²SCAN Vineyard prefactor from form 1, THz": 25.0}], "directions": {"in any direction": {"the hops in one period of r²SCAN's route, each in some orientation and sense": [4, 2, 2, 4, 3, 3], "limiting hop": {"r²SCAN": 4, "PBEsol": 4, "RPBE": 4}, "migration barrier, eV": {"r²SCAN": 1.13, "PBEsol": 1.03, "RPBE": 0.95, "spread": "0.18 eV, or 17% of their mean size"}, "activation energy, with its formation, eV": {"r²SCAN": 3.45, "PBEsol": 3.66, "RPBE": 3.19, "spread": "0.47 eV, or 14% of their mean size"}, "r²SCAN migration volume": 1.4, "rates": {"r²SCAN unstable mode, i THz": 4.6, "r²SCAN Vineyard prefactor from form 1, in the fixed cell, THz": 25.0, "prefactor with thermal expansion, as used, THz": 60.0, "log10 of the passages over one such saddle each way, per second, over the number of defects in the lowest form": {"100 °C": {"r²SCAN": -1.5, "PBEsol": -0.1, "RPBE": 0.9, "spread": 2.4}, "300 °C": {"r²SCAN": 3.9, "PBEsol": 4.7, "RPBE": 5.4, "spread": 1.5}, "400 °C": {"r²SCAN": 5.3, "PBEsol": 6.1, "RPBE": 6.6, "spread": 1.3}}}, "log10 of the defect's own diffusion coefficient at 300 °C, in cm²/s": {"r²SCAN": -12.3, "PBEsol": -11.8, "RPBE": -10.7}, "limiting saddle, in r²SCAN": {"moving atoms": [{"element": "Si", "off the straight line": 0.0, "neighbours": {"Ni": "2 at 2.17, 2 at 2.52, 2 at 2.59", "Si": "2 at 2.38"}, "Bader charge": 0.5, "Bader volume": 12.1}], "structure": {"elements, in order": "Si33Ni94", "positions": [[-3.5326, 3.2049, -6.9968], [-3.4817, 3.4061, -3.4392], [-3.4816, 6.9864, -3.4393], [0.0157, -0.0091, -10.4072], [0.0178, -0.0269, -6.9279], [0.0121, -0.014, -3.452], [0.0233, -0.0024, 0.0162], [0.0247, 3.4061, -6.9458], [-0.0245, 3.4634, -3.4885], [-0.03, 3.4907, -0.0069], [-0.0244, 6.929, -3.4886], [-0.03, 6.9017, -0.007], [0.0234, 10.3948, 0.0162], [3.4716, -3.4604, -6.9271], [3.4803, -3.4618, -3.4408], [3.4716, -0.0036, -6.9271], [3.4803, -0.0023, -3.4408], [3.3956, 0.2593, -0.0685], [3.4653, 3.4678, -6.9208], [3.4572, 3.4908, -3.4941], [3.4557, 3.498, -0.0083], [3.4644, 3.491, 3.482], [3.4572, 6.9017, -3.4942], [3.4558, 6.8943, -0.0083], [3.4644, 6.9014, 3.482], [6.9134, -3.455, -3.4485], [6.9134, -0.0091, -3.4484], [6.953, 0.0581, -0.0176], [6.9439, 3.4732, -3.479], [6.9461, 3.491, 0.0003], [6.9404, 3.4782, 3.4762], [10.3935, -0.0037, 0.0075], [-2.6083, 5.1962, -6.0723], [-1.7775, 3.3728, -5.2415], [3.4663, -1.7321, -8.6643], [-1.8666, 5.1963, -3.5861], [-1.7429, 3.4704, -1.7785], [3.4664, 1.7486, -8.6531], [-1.7331, 8.6924, -3.4609], [-1.7429, 6.922, -1.7784], [0.0035, 1.7126, -8.6661], [1.7264, 1.7514, -10.3889], [1.7395, -0.0032, -8.6718], [0.0032, 1.6999, -5.1972], [1.7391, 1.7155, -6.9259], [1.7555, -0.0085, -5.1796], [-0.0047, 1.7318, -1.7402], [1.724, 1.7318, -3.4689], [1.7525, -0.0001, -1.7116], [6.9257, -5.1825, -5.1911], [1.6908, 1.7919, -0.0042], [-5.1465, 6.9478, -5.1819], [-0.122, 5.1962, -5.3309], [1.7281, 5.1962, -6.9261], [1.6857, 3.4705, -5.207], [-0.0405, 5.1962, -1.7839], [1.6801, 5.1962, -3.5046], [1.7044, 3.4878, -1.7598], [6.9028, -1.732, -5.1803], [1.7097, 5.1962, -0.0114], [1.7098, 3.4913, 1.7413], [-0.0047, 8.6606, -1.7402], [1.724, 8.6606, -3.4689], [1.7043, 6.9046, -1.7598], [6.9257, 1.7181, -5.1912], [1.6908, 8.6005, -0.0041], [1.7099, 6.901, 1.7413], [6.9832, 5.1963, -5.2126], [-5.0097, 5.1961, -6.8224], [1.7816, 10.3728, 1.7465], [3.4745, -1.7321, -5.1902], [5.1944, -1.7322, -6.9368], [5.1816, -3.4628, -5.1771], [3.5702, -1.732, -1.5451], [5.1796, -1.732, -3.4092], [-1.7178, 3.4444, -8.6112], [3.4617, 1.7519, -5.1921], [5.2005, 1.7123, -6.9307], [5.1814, -0.0014, -5.1773], [3.46, 1.7919, -1.7733], [5.2012, 1.7461, -3.4668], [5.2106, 0.0197, -1.6827], [3.4516, 1.7978, 1.7419], [5.2061, 1.7976, -0.0126], [-1.7775, 7.0196, -5.2415], [3.4556, 5.1961, -5.1979], [5.2024, 5.1961, -6.918], [5.2151, 3.4656, -5.2109], [3.4527, 5.1963, -1.7545], [5.2121, 5.1963, -3.4895], [5.2054, 3.4914, -1.7542], [3.4588, 5.1961, 1.739], [5.2029, 5.196, -0.0053], [5.2061, 3.4933, 1.742], [10.3927, -1.732, -1.7244], [5.2182, 5.1963, 3.4906], [-1.7156, 10.4009, -1.7088], [3.46, 8.6003, -1.7733], [-1.7271, 1.7178, -10.3951], [5.2055, 6.901, -1.754], [3.4516, 8.5947, 1.7419], [-1.7222, 1.6666, -6.9408], [5.206, 6.8991, 1.7418], [10.3947, 1.7155, -1.7249], [-1.7332, 1.6998, -3.4609], [5.2127, 6.9198, 5.2197], [6.8867, -1.7322, -1.6431], [8.638, -1.7321, -3.4424], [1.7204, 3.4673, -8.6528], [6.9318, 1.7516, -1.7378], [8.6546, 1.7126, -3.4606], [8.6486, -0.0032, -1.7246], [6.9315, 1.7642, 1.7311], [8.6674, 1.7486, 0.0023], [1.6857, 6.9219, -5.207], [6.9499, 5.1961, -1.7542], [1.8208, -1.732, -10.4338], [8.6678, 3.4673, -1.7436], [6.9548, 5.1963, 1.7543], [1.7397, -1.732, -6.9279], [8.6837, 3.4726, 1.7486], [6.9755, 5.1961, 5.2555], [1.7919, -1.7321, -3.4169], [1.7526, 10.3925, -1.7116], [10.3899, 1.7124, 1.7362], [5.2005, -5.1763, -6.9307], [5.2149, 6.9268, -5.2111]]}}}}, "for reference, copper's vacancy, calculated alike": {"migration barrier, eV": {"r²SCAN": 0.81, "PBEsol": 0.82, "RPBE": 0.69}, "activation energy, with its formation, eV": {"r²SCAN": 1.96, "PBEsol": 2.07, "RPBE": 1.68}}, "doubts": ["Some of these results are doubtful; see the notes after them."], "notes_on_the_results": {"doubts": ["Among the single defects, which set the chemical potentials: The search found other magnetic states, lower by up to 0.41 eV in r²SCAN and 0.11 eV in RPBE. Their energies are used, but their structures weren't relaxed again. r²SCAN tends to overstate metals' magnetism."]}, "run_times": ["r²SCAN relaxation of the crystal, and its stresses in each functional, in our DFT code (4 atoms): 40 s on 16 vCPUs (AMD EPYC).", "r²SCAN relaxation in our DFT code (128 atoms): 12 s on 16 vCPUs (AMD EPYC).", "r²SCAN single point, with a search for lower electronic states, in our DFT code (128 atoms): 2,692 s on 16 vCPUs (AMD EPYC).", "PBEsol single point, with a search for lower electronic states, in our DFT code, 16 runs (127 to 128 atoms): 14 to 25 s each on one H200.", "RPBE single point, with a search for lower electronic states, in our DFT code, 16 runs (127 to 128 atoms): 15 to 27 s each on one H200.", "r²SCAN vibrations in our DFT code, 4 runs (127 to 128 atoms): 13 to 630 s each on one H200.", "search for forms and paths on a learned potential (127 atoms): 1,899 s on 16 vCPUs (AMD EPYC).", "r²SCAN single points on proposed structures in our DFT code, 4 runs (127 atoms): 14 to 24 s each on one H200.", "r²SCAN relaxation in our DFT code, 8 runs (127 atoms): 8 to 13 s each on one H200.", "r²SCAN climbing-image elastic band in our DFT code, 7 runs (127 atoms): 25 to 34 s each on one H200.", "r²SCAN single point, with a search for lower electronic states, in our DFT code, 15 runs (127 atoms): 35 to 73 s each on one H200."]}